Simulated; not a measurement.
{"property": "segregation of a dopant, solute or vacancy to a planar fault", "host": "ZnSe", "host_structure": "zinc-blende", "fault": "coherent twin boundary on (1 1 1)", "guest": "Mg on a site of Zn, neutral", "series": ["Guests on sites of Zn at the coherent twin boundary on (1 1 1) in zinc-blende ZnSe"], "definition": "A segregation energy is that of the cell with the guest at a site, less that with it at the reference, 7.8 Å from the fault's middle. A negative one means that the fault binds the guest. The twin is a rotated one, which keeps the crystal's polarity. The record is for this charge alone, which needn't be the stable one.", "method": "r²SCAN, with plane waves and PAW, in a fixed periodic cell of 240 sites, in which the faults lie 16 Å apart and the guest 13.9 Å from its images. The learned potential PET-MAD, which knows no charge, relaxed 20 starts, with the guest or its neighbours pushed off each site. r²SCAN relaxed every atom, from each ideal site, shaken and without symmetry. The plane waves faded out smoothly about a cutoff of 450 eV, with Gaussian smearing of 0.01 eV, and energies are taken to zero width. The k-mesh was 2×2×1, shifted off Γ. The DFT code's search for lower electronic states ran on each final structure, and included magnetic ones. HSE06 and PBEsol repeated the main sites as single points on r²SCAN's structures, at 300 and 300 eV. The structures were scaled by 0.994 for PBEsol, which brings the pure host to that functional's own volume. There is no spin–orbit coupling, and no vibration or temperature. Neighbours are listed out to 2.99 Å, or to 1.22 times the nearest one's distance if that is more.", "known_errors": "No segregation energy has been checked against a measurement. Wider or longer cells moved ten guests' energies by 0.003 eV (3%) on average, and at most by 0.019. A search with about three times the starts, and harder shakes, changed one of 32 cases drawn at random by over 0.01 eV: an interstitial H, by 0.08. None of those guests had a lone pair.", "segregation_energy_on_the_site_nearest_the_fault's_middle_eV": {"r2SCAN": -0.012, "HSE06": -0.009, "PBEsol": -0.012}, "agreement": "A method is within 0.01 of zero, so the sign is unsure. They span 0.003, or 27% of their mean size.", "lowest_site_near_the_fault": {"height_ang": 2.05, "segregation_energy_eV": {"r2SCAN": -0.014, "HSE06": -0.013, "PBEsol": -0.015}}, "sites": [{"height_ang": -1.23, "segregation_energy_eV": {"r2SCAN": -0.012, "HSE06": -0.009, "PBEsol": -0.012}, "r2SCAN": {"without_the_guest": {"stacking": "hexagonal", "neighbours_ang": "4 Se at 2.456", "bader_charge_e": 0.84}, "neighbours_ang": "4 Se at 2.544", "move_off_the_site_ang": 0.0, "bader_charge_e": 1.64, "gap_on_a_mesh_that_misses_the_band_edges_eV": 2.56}}, {"height_ang": 2.05, "segregation_energy_eV": {"r2SCAN": -0.014, "HSE06": -0.013, "PBEsol": -0.015}, "r2SCAN": {"without_the_guest": {"stacking": "cubic", "neighbours_ang": "4 Se at 2.454", "bader_charge_e": 0.84}, "neighbours_ang": "3 Se at 2.542, 1 Se at 2.547", "move_off_the_site_ang": 0.01, "bader_charge_e": 1.65, "gap_on_a_mesh_that_misses_the_band_edges_eV": 2.56}}, {"height_ang": -4.51, "segregation_energy_eV": {"r2SCAN": -0.001}, "r2SCAN": {"without_the_guest": {"stacking": "cubic", "neighbours_ang": "4 Se at 2.454", "bader_charge_e": 0.84}, "neighbours_ang": "4 Se at 2.540", "move_off_the_site_ang": 0.0, "bader_charge_e": 1.64, "gap_on_a_mesh_that_misses_the_band_edges_eV": 2.56}}, {"height_ang": 5.32, "segregation_energy_eV": {"r2SCAN": 0.0}, "r2SCAN": {"without_the_guest": {"stacking": "cubic", "neighbours_ang": "4 Se at 2.454", "bader_charge_e": 0.84}, "neighbours_ang": "4 Se at 2.542", "move_off_the_site_ang": 0.0, "bader_charge_e": 1.64, "gap_on_a_mesh_that_misses_the_band_edges_eV": 2.56}}, {"height_ang": -7.78, "role": "the reference", "stands_at_eV": 0.0, "r2SCAN": {"without_the_guest": {"stacking": "cubic", "neighbours_ang": "4 Se at 2.454", "bader_charge_e": 0.84}, "neighbours_ang": "4 Se at 2.541", "move_off_the_site_ang": 0.0, "bader_charge_e": 1.64, "gap_on_a_mesh_that_misses_the_band_edges_eV": 2.56}}], "change_in_the_fault's_energy_for_each_percent_of_those_sites_mJ_per_m2": {"about": "It's an estimate for dilute guests spread at random, with no segregation. One part sums the energies on the 3 atomic planes of Zn nearest the fault, and is uncertain by about 0.2, from the reference alone. The other is from the fault's own stress, as each per cent changes the lattice by +0.05%, taken as alike along all axes.", "r2SCAN": -0.2, "its_parts": {"from_the_sites": -0.3, "from_the_lattice": 0.1}}, "relaxation_volume_at_the_reference_from_the_cell's_pressure_r2SCAN_ang3": 6.8, "clean_fault_r2SCAN": {"energy_mJ_per_m2": 9.2, "expansion_along_the_normal_ang": 0.012, "volume_for_each_site_ang3": 22.76}, "perfect_crystal_r2SCAN": {"space_group": "F-43m (216)", "unstrained_cell_to_which_the_indices_refer": {"a_ang": 5.667, "b_ang": 5.667, "c_ang": 5.667, "alpha": 90.0, "beta": 90.0, "gamma": 90.0}, "bulk_modulus_at_fixed_shape_and_sites_GPa": 65, "unstrained_gap_eV": 1.88}, "structures_r2SCAN": {"about": "The atoms are those nearest the guest, in Å from it, with z along the fault's normal.", "cell_ang": [[12.021, -6.94, 0.0], [0.0, 13.88, 0.0], [0.0, 0.0, 32.739]], "at_a_height_of_-1.23_ang": ["Mg 0.000 0.000 0.000", "Se 2.073 1.197 -0.859", "Se 0.000 -2.394 -0.859", "Se -2.073 1.196 -0.859", "Se 0.000 0.000 2.546", "Zn 2.022 3.490 -0.006", "Zn 4.033 0.006 -0.006", "Zn 2.012 -3.496 -0.006", "Zn -2.022 3.490 -0.006", "Zn -2.011 -3.496 -0.006", "Zn -4.034 0.006 -0.006", "Zn 2.016 1.164 3.302", "Zn 0.000 -2.329 3.302", "Zn -2.017 1.164 3.302", "Zn 2.020 1.166 -3.306", "Zn 0.000 -2.332 -3.306", "Zn -2.020 1.166 -3.306"], "at_the_reference": ["Mg 0.000 0.000 0.000", "Se 2.073 1.197 -0.851", "Se 0.000 -2.394 -0.851", "Se -2.073 1.197 -0.851", "Se 0.000 0.000 2.542", "Zn 2.020 3.491 -0.003", "Zn 4.033 0.004 -0.003", "Zn -2.013 -3.494 -0.003", "Zn 2.014 -3.494 -0.003", "Zn -4.033 0.004 -0.003", "Zn -2.020 3.491 -0.003", "Zn -2.016 -1.164 3.298", "Zn 2.016 -1.164 3.298", "Zn 0.000 2.328 3.298", "Zn 2.020 1.166 -3.298", "Zn 0.000 -2.333 -3.298", "Zn -2.020 1.166 -3.298"]}, "run_times": ["r²SCAN relaxation of the perfect crystal, in the DFT code (2 atoms): 9 s on 8 vCPUs (AMD EPYC).", "r²SCAN relaxation of a fault, with single points of it and of the perfect crystal, in the DFT code (20 atoms): 309 s on 16 vCPUs (Intel Xeon).", "a search of a guest's sites and forms on the learned potential PET-MAD (240 atoms): 81 s on 16 vCPUs (Intel Xeon).", "r²SCAN runs of the wide cell without a guest, in the DFT code, 2 runs (240 atoms): 72 to 770 s each on 16 vCPUs (AMD EPYC, Intel Xeon).", "r²SCAN relaxation and single point of a guest at one site, in the DFT code, 5 runs (240 atoms): 1,017 to 1,788 s each on 16 vCPUs (AMD EPYC, Intel Xeon, Intel Xeon 6975P-C).", "HSE06 single points on r²SCAN's structures, in the DFT code (240 atoms): 102 s on one H100.", "PBEsol search for the perfect crystal's volume, in the DFT code (2 atoms): 4 s on 8 vCPUs (AMD EPYC).", "PBEsol single points on r²SCAN's structures, in the DFT code, 3 runs (240 atoms): 392 to 1,214 s each on 16 vCPUs (AMD EPYC, Intel Xeon, Intel Xeon Platinum 8259CL)."]}